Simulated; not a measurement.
{"material": "F-43m GaP(100) on Pa-3 SrN₂O₆(100)", "family": "junctions of semiconductors and insulators", "design": {"substrate": "SrN2O6", "film": "GaP", "fit": 1}, "method": "One abrupt interface between two stoichiometric slabs in vacuum, at 0 K, with the film strained to the substrate. Indices are on the axes of each space group's standard setting. Each crystal was relaxed beforehand in r²SCAN+rVV10 in VASP. The learned potential PET-MAD ranked its faces and endings, and with D3 chose the arrangement, and but for magnetic metals and some other magnets set the film's thinning and inner displacements and each slab's far face, which DFT holds as they are. r²SCAN+rVV10 in our DFT code (PAW, 480 eV, dipole correction) relaxed up to 6 Å on each side of the interface, and the same atoms of each slab alone, for up to three pairs of endings. The values are those of the pair with the highest work of separation less the cost of its two cuts, which is the potential's less what the bare slabs gain in DFT. Band edges are those of the unstrained bulk crystals in HSE06, plus any spin–orbit shift from r²SCAN in VASP, lined up by the atoms' potentials in each slab's middle, and followed to the interface along any field there.", "check_against_measurements": {"summary": "The valence offsets were compared with published measurements on 103 pairs, whatever face was measured, and the conduction offsets on 40, many of them derived from measured gaps. They were 0.91 and 0.93 eV off (root mean square). Half of the valence offsets were within 0.38 eV, but 19 missed by over 1 eV, and the worst by 3.9 eV. Sorted afterwards, those with a face that is said to be made neutral by a partly filled plane, or with a warning of a field, did no better than predicting no change, and those with a gap of over 6 eV were about 1.2 eV off. The work and the dipole are unchecked. About a fifth of the library was added after this comparison: most of its magnets, ordered alloys and semimetals, every crystal of over 24 atoms, and those with Pr, Nd or a noble gas.", "properties": {"valence offset": {"bar": "missed, with a mean error in a change of 0.92 eV, against a bar of 0.35 and 1.76 for predicting no change", "least_change_taken_as_resolved": "0.95 eV"}, "conduction offset": {"bar": "missed, with a mean error in a change of 0.70 eV, against a bar of 0.35 and 1.42 for predicting no change", "least_change_taken_as_resolved": "0.95 eV"}}}, "known_limit": "Our DFT code often warns that a k-mesh, which is shifted off Γ, lacks the crystal's symmetry. For 107 bulk crystals with that warning, the HSE06 gaps were within 0.1 eV of VASP's. Its effect on the slabs is untested.", "warnings": ["Only those faces of SrN₂O₆ that have small cells were tried, so it may have one of lower energy.", "Nothing tests how far the two crystals would react in time, or whether this interface could be grown. Other faces, endings or oxygen contents can give very different values."], "caution": "Some of these results are doubtful; see the notes after them.", "substrate": {"formula": "SrN2O6", "space_group": "Pa-3", "lattice_lengths_A": [7.684, 7.684, 7.684], "face": "(100)", "cells_in_the_ending": 1, "outer_planes_before_relaxing": "O₄, N₂ at 0.5 Å, Sr₂O₂ at 1.7 Å, O₂ at 1.9 Å", "on_the_relaxed_bare_face": "each element's outermost atom lies at a depth of 0.0 Å for O, 0.6 Å for N and 1.9 Å for Sr", "hse06_gap_eV": 5.78, "r2scan_rvv10_gap_without_spin_orbit_coupling_eV": 4.31, "spin_orbit_coupling_included": true, "bare_ionisation_energy_eV": 9.64, "bare_electron_affinity_eV": 3.86}, "film": {"formula": "GaP", "space_group": "F-43m", "lattice_lengths_A": [5.434, 5.434, 5.434], "face": "(100)", "cells_in_the_ending": 2, "outer_planes_before_relaxing": "Ga, P₂ at 1.4 Å, Ga₂ at 2.7 Å", "on_the_relaxed_bare_face": "each element's outermost atom lies at a depth of 0.0 Å for Ga and 0.2 Å for P", "note": "The lattice lengths are the unstrained crystal's, and the bare levels the strained film's.", "hse06_gap_eV": 2.21, "r2scan_rvv10_gap_without_spin_orbit_coupling_eV": 1.79, "spin_orbit_coupling_included": true, "bare_ionisation_energy_eV": 5.3, "bare_electron_affinity_eV": 3.09}, "fit": "4 cells of GaP(100) on 1 of SrN₂O₆(100), with [011] along [010], in 59.0 Å² and 146 atoms; the film is strained by +0.0% and +0.0% in the plane and +0.1% along its normal", "values": {"valence_offset_eV": 4.16, "conduction_offset_eV": 0.59, "work_of_separation_J_per_m2": 0.32, "shortest_distance_across_A": 2.24, "interface_dipole_eV": -0.18, "alignment": "staggered (type II), with the lower conduction edge in SrN₂O₆ and the higher valence edge in GaP"}, "standard_errors": {}, "definitions": {"valence_offset_eV": "The film's valence edge less the substrate's.", "conduction_offset_eV": "The film's conduction edge less the substrate's.", "work_of_separation_J_per_m2": "The energy to part the interface into two relaxed slabs, with the film still strained.", "shortest_distance_across_A": "The shortest distance between an atom of the substrate and one of the film.", "interface_dipole_eV": "How far joining raises the film's levels against the substrate's, from where a common vacuum level puts them."}, "search": ["the learned potential PET-MAD, with D3's dispersion, relaxed 32 placings of 2 pairs of endings, and has a work of separation of 0.40 J/m² for this one", "SrN₂O₆ ends, before relaxing and in one cell of its face, in O₄, N₂ at 0.5 Å, Sr₂O₂ at 1.7 Å, O₂ at 1.9 Å", "GaP(100) is made neutral by a partly filled outer plane, and ends, before relaxing and in 2 cells of its face, in Ga, P₂ at 1.4 Å, Ga₂ at 2.7 Å"], "other_endings": ["in the same DFT with GaP ending in P, Ga₂ at 1.4 Å, P₂ at 2.7 Å, which ranks 0.14 J/m² behind: valence offset +3.78 eV, conduction offset +0.21 eV, dipole +0.85 eV and work of separation 0.55 J/m², with a bare ionisation energy of 6.70 eV for GaP and Ga–O nearest across (its joined cell's furthest atom, of O, moved 0.98 Å; less sure, for states deep in a bare slab's gap)"], "bonding": "shortest distance across 2.24 Å (Ga–O, the film's atom first); contacts within 1.17 times their covalent radii and 0.7 Å of both atoms' shortest: none", "structure": {"cell_A": [[7.684, 0.0, 0.0], [0.0, 7.684, 0.0], [0.0, 0.0, 51.2]], "symbols": "O O O O N N O O Sr Sr O O N N O O O O O O O O N N O O Sr Sr O O N N O O O O O O O O N N O O Sr Sr O O N N O O O O O O O O N N O O Sr Sr O O N N O O O O O O O O N N O O Sr Sr O O N N O O O O Ga P P Ga Ga P P Ga Ga P P Ga Ga P P Ga Ga P P Ga Ga P P Ga Ga P P Ga Ga P P Ga Ga P P Ga Ga P P Ga Ga P P Ga Ga P P Ga Ga P P Ga Ga P P Ga", "substrate_atoms": 90, "positions_from_the_learned_potential_A": [[5.63, 3.28, 6.57], [5.9, 7.11, 6.57], [7.39, 2.01, 6.8], [4.14, 5.86, 6.81], [5.25, 6.26, 7.18], [6.28, 2.42, 7.18], [5.74, 5.78, 8.27], [5.78, 1.94, 8.26], [7.62, 0.01, 8.51], [3.91, 3.85, 8.51], [2.25, 1.55, 8.48], [1.59, 5.4, 8.49], [2.69, 1.15, 9.59], [1.15, 4.99, 9.59], [0.22, 5.59, 10.15], [3.62, 1.75, 10.15], [1.66, 3.98, 10.13], [2.17, 0.14, 10.13], [5.99, 0.17, 10.62], [5.53, 4.0, 10.62], [4.03, 5.57, 10.66], [7.5, 1.72, 10.67], [5.05, 5.03, 11.15], [6.48, 1.19, 11.15], [5.59, 5.52, 12.17], [5.94, 1.68, 12.17], [0.0, 3.84, 12.34], [3.84, 0.0, 12.34], [2.1, 2.17, 12.51], [1.74, 6.01, 12.51], [2.65, 2.65, 13.53], [1.2, 6.49, 13.53], [3.67, 2.1, 14.01], [0.17, 5.94, 14.01], [1.68, 7.52, 14.08], [2.17, 3.67, 14.08], [6.01, 3.67, 14.44], [5.52, 7.52, 14.44], [7.52, 2.1, 14.51], [4.01, 5.94, 14.51], [5.04, 6.49, 14.99], [6.49, 2.65, 14.99], [5.59, 6.01, 16.01], [5.94, 2.17, 16.01], [0.0, 0.0, 16.18], [3.84, 3.84, 16.18], [2.1, 1.68, 16.35], [1.74, 5.52, 16.35], [2.65, 1.2, 17.38], [1.2, 5.04, 17.38], [0.17, 5.59, 17.86], [3.67, 1.74, 17.86], [1.68, 4.01, 17.93], [2.17, 0.17, 17.93], [6.01, 0.17, 18.28], [5.52, 4.01, 18.28], [4.01, 5.59, 18.35], [7.52, 1.74, 18.35], [5.04, 5.04, 18.83], [6.49, 1.2, 18.83], [5.59, 5.52, 19.85], [5.94, 1.68, 19.85], [0.0, 3.84, 20.02], [3.84, 0.0, 20.02], [2.12, 2.11, 20.27], [1.74, 6.05, 20.28], [2.63, 2.6, 21.3], [1.17, 6.52, 21.28], [3.63, 2.05, 21.83], [0.08, 6.03, 21.67], [1.68, 7.48, 21.9], [2.15, 3.64, 21.81], [6.08, 3.68, 22.32], [5.36, 7.52, 22.33], [7.46, 2.01, 22.25], [4.02, 5.83, 22.26], [4.9, 6.48, 22.84], [6.57, 2.65, 22.83], [5.35, 6.09, 23.96], [6.13, 2.24, 23.95], [7.57, 7.59, 23.81], [3.89, 3.76, 23.88], [1.82, 1.93, 24.26], [1.68, 5.31, 23.86], [2.48, 1.15, 24.99], [1.36, 5.07, 25.03], [0.17, 5.33, 25.41], [3.64, 1.54, 25.38], [2.18, 4.62, 25.84], [2.05, 0.05, 25.32], [6.14, 6.98, 44.63], [0.63, 6.98, 44.5], [0.12, 3.14, 44.5], [0.38, 1.22, 43.05], [0.38, 5.06, 43.05], [6.14, 5.06, 41.67], [2.3, 5.05, 41.67], [2.3, 3.14, 40.31], [2.3, 6.98, 40.32], [0.38, 6.98, 38.96], [0.38, 3.14, 38.96], [4.22, 5.06, 37.6], [0.38, 5.06, 37.6], [6.14, 5.06, 36.24], [2.3, 5.06, 36.24], [6.14, 6.98, 34.88], [2.3, 6.98, 34.88], [0.38, 6.98, 33.52], [0.38, 3.14, 33.52], [4.22, 5.06, 32.14], [0.38, 5.06, 32.14], [6.14, 5.05, 30.81], [2.3, 5.06, 30.79], [2.3, 3.14, 29.39], [6.15, 3.12, 29.43], [0.35, 7.23, 28.04], [0.36, 2.88, 28.03], [0.38, 5.06, 27.56], [2.3, 3.14, 44.63], [4.47, 3.14, 44.5], [3.97, 6.98, 44.5], [4.22, 5.06, 43.05], [4.22, 1.22, 43.05], [2.3, 1.22, 41.67], [6.14, 1.21, 41.67], [6.14, 6.98, 40.31], [6.14, 3.14, 40.32], [4.22, 3.14, 38.96], [4.22, 6.98, 38.96], [0.38, 1.21, 37.6], [4.22, 1.21, 37.6], [2.3, 1.21, 36.24], [6.14, 1.21, 36.24], [2.3, 3.14, 34.88], [6.14, 3.14, 34.88], [4.22, 3.14, 33.52], [4.22, 6.98, 33.52], [0.39, 1.22, 32.14], [4.22, 1.22, 32.15], [2.31, 1.22, 30.8], [6.13, 1.21, 30.83], [6.12, 6.98, 29.43], [2.3, 6.99, 29.4], [4.26, 3.38, 28.01], [4.23, 6.73, 28.0], [4.18, 1.21, 27.53]], "relaxed_positions_A": [[5.63, 3.28, 6.57], [5.9, 7.11, 6.57], [7.39, 2.01, 6.8], [4.14, 5.86, 6.81], [5.25, 6.26, 7.18], [6.28, 2.42, 7.18], [5.74, 5.78, 8.27], [5.78, 1.94, 8.26], [7.62, 0.01, 8.51], [3.91, 3.85, 8.51], [2.25, 1.55, 8.48], [1.59, 5.4, 8.49], [2.69, 1.15, 9.59], [1.15, 4.99, 9.59], [0.22, 5.59, 10.15], [3.62, 1.75, 10.15], [1.66, 3.98, 10.13], [2.17, 0.14, 10.13], [5.99, 0.17, 10.62], [5.53, 4.0, 10.62], [4.03, 5.57, 10.66], [7.5, 1.72, 10.67], [5.05, 5.03, 11.15], [6.48, 1.19, 11.15], [5.59, 5.52, 12.17], [5.94, 1.68, 12.17], [0.0, 3.84, 12.34], [3.84, 0.0, 12.34], [2.1, 2.17, 12.51], [1.74, 6.01, 12.51], [2.65, 2.65, 13.53], [1.2, 6.49, 13.53], [3.67, 2.1, 14.01], [0.17, 5.94, 14.01], [1.68, 7.52, 14.08], [2.17, 3.67, 14.08], [6.01, 3.67, 14.44], [5.52, 7.52, 14.44], [7.52, 2.1, 14.51], [4.01, 5.94, 14.51], [5.04, 6.49, 14.99], [6.49, 2.65, 14.99], [5.59, 6.01, 16.01], [5.94, 2.17, 16.01], [0.0, 0.0, 16.18], [3.84, 3.84, 16.18], [2.1, 1.68, 16.35], [1.74, 5.52, 16.35], [2.65, 1.2, 17.38], [1.2, 5.04, 17.38], [0.17, 5.59, 17.86], [3.67, 1.74, 17.86], [1.68, 4.01, 17.93], [2.17, 0.17, 17.93], [6.01, 0.17, 18.28], [5.52, 4.01, 18.28], [4.01, 5.59, 18.35], [7.52, 1.74, 18.35], [5.04, 5.04, 18.83], [6.49, 1.2, 18.83], [5.59, 5.52, 19.85], [5.94, 1.68, 19.85], [0.0, 3.84, 20.02], [3.84, 0.0, 20.02], [2.11, 2.02, 20.17], [1.65, 6.15, 20.24], [2.69, 2.61, 21.11], [1.08, 6.61, 21.25], [3.66, 2.06, 21.69], [-0.0, 6.12, 21.63], [1.59, 7.56, 21.89], [2.32, 3.75, 21.46], [6.08, 3.78, 22.22], [5.38, 7.63, 22.3], [7.54, 2.18, 22.19], [4.01, 5.96, 22.22], [4.9, 6.59, 22.81], [6.63, 2.8, 22.77], [5.34, 6.18, 23.91], [6.25, 2.42, 23.91], [7.52, 7.76, 23.92], [3.95, 3.81, 23.9], [1.9, 1.88, 24.14], [1.68, 4.98, 23.47], [2.7, 0.97, 24.48], [1.23, 4.94, 24.61], [0.01, 5.16, 24.86], [3.91, 1.28, 24.68], [1.99, 4.68, 25.59], [2.31, -0.19, 24.65], [6.07, 6.83, 44.12], [0.56, 6.83, 43.99], [0.06, 2.99, 43.98], [0.31, 1.06, 42.54], [0.31, 4.9, 42.54], [6.07, 4.91, 41.15], [2.23, 4.9, 41.15], [2.23, 2.99, 39.8], [2.23, 6.83, 39.8], [0.31, 6.82, 38.44], [0.31, 2.98, 38.44], [4.15, 4.9, 37.08], [0.31, 4.9, 37.08], [6.07, 4.9, 35.72], [2.23, 4.9, 35.72], [6.07, 6.82, 34.36], [2.23, 6.82, 34.36], [0.31, 6.82, 33.0], [0.31, 2.98, 33.0], [4.14, 4.9, 31.63], [0.32, 4.9, 31.64], [6.08, 4.9, 30.29], [2.22, 4.91, 30.25], [2.2, 2.97, 28.86], [6.09, 2.97, 28.93], [0.27, 7.08, 27.48], [0.26, 2.69, 27.46], [0.33, 4.88, 27.08], [2.23, 2.98, 44.12], [4.4, 2.98, 43.99], [3.9, 6.83, 43.98], [4.15, 4.91, 42.54], [4.15, 1.06, 42.54], [2.23, 1.07, 41.15], [6.07, 1.06, 41.15], [6.07, 6.83, 39.8], [6.07, 2.98, 39.8], [4.15, 2.98, 38.44], [4.15, 6.82, 38.44], [0.31, 1.06, 37.08], [4.15, 1.06, 37.08], [2.23, 1.06, 35.72], [6.07, 1.06, 35.72], [2.23, 2.98, 34.36], [6.07, 2.98, 34.36], [4.15, 2.98, 33.0], [4.15, 6.82, 33.0], [0.31, 1.06, 31.63], [4.14, 1.06, 31.65], [2.24, 1.06, 30.27], [6.05, 1.05, 30.31], [6.07, 6.82, 28.93], [2.23, 6.84, 28.87], [4.19, 3.21, 27.45], [4.18, 6.53, 27.45], [4.22, 1.02, 27.17]], "largest_force_eV_per_A": 0.194}, "notes_on_the_results": {"warnings": ["GaP's bare levels, and so the dipole, are those of its partly filled plane, and may be far from a real surface's. So may the line-up, where the crystals hardly bond."]}, "run_times": ["structure search with the learned potential PET-MAD and D3 (146 atoms): 539 s on 16 vCPUs (AMD EPYC).", "r²SCAN+rVV10 potentials and edges of a bulk crystal in our DFT code, 2 runs (2 to 36 atoms): 3 to 6 s each on 16 vCPUs (AMD EPYC).", "HSE06 band edges of a bulk crystal in our DFT code (36 atoms): 16 s on 60 vCPUs (AMD EPYC).", "HSE06 band edges of a bulk crystal in our DFT code (2 atoms): 8 s on 16 vCPUs (Intel Xeon).", "r²SCAN+rVV10 relaxation of a slab in our DFT code, 6 runs (56 to 146 atoms): 30 to 1,093 s each on 16 vCPUs (AMD EPYC, Intel Xeon).", "r²SCAN+rVV10 single point of a slab in our DFT code, 5 runs (56 to 146 atoms): 64 to 211 s each on 16 vCPUs (AMD EPYC, Intel Xeon)."]}